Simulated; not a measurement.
{"reaction": "MoO2Br2 + SiH(OSiH3)3 → MoH(O)2Br + SiBr(OSiH3)3", "site": "SiH(OSiH3)3 stands for a hydride. The surface is silica.", "what": "Exchange. It breaks Mo–Br and Si–H, and makes Mo–H and Si–Br.", "about": "In area-selective deposition, unwanted growth often starts at a few sites or flaws of the surface that should stay bare. This is one first reaction at such a site, of a precursor, a fragment of one, an inhibitor, a co-reactant or a by-product. The second reactant is a small molecule that stands for one site of a surface, and its other groups only cap the bonds that would go on into the solid. It's free in the gas, so it lacks the solid's stiffness, crowding and neighbouring sites, and a cap that bends round and binds can set a value or a trend. Each molecule is taken as a monomer, though some dimerise, as many of Al's do. The entropies and rates are those of two free molecules, so they don't give a chance of sticking to a surface. The reaction was listed by rule, so the same pair may react faster in another way, and its molecules may never have been made. A complex may be held by a cap, and needn't be the lowest. Formulas show which atoms were joined at the start, and no multiple bonds.", "method": {"program": "PySCF 2.15.1, in Gaussian basis sets with density fitting. Elements beyond Kr have scalar-relativistic core potentials, and lighter ones no relativity.", "search": "The learned potential OrbMol-v2 searched each molecule's shapes, conformers and spins. It sought the path from random guesses with the bonds half made, and by drawing the free molecules together, and followed each saddle down on both sides. Isomers of one complex are taken to interconvert freely.", "structures": "The lowest few forms of each molecule and the lowest path's saddles were relaxed in ωB97X-D3(BJ), in def2-TZVP with def2-SVP on C and H. So were that path's intermediates, and the reactants' complex and the deepest one where the potential binds them by over 34 kJ/mol, in one whole spin. That functional also gave the harmonic vibrations (by finite differences), the dipoles, the Mayer bond orders and the Hirshfeld charges, whose free atoms are spherical, spin-restricted Hartree–Fock ones.", "energies": "Single points on those structures in def2-TZVPD, with no counterpoise correction. ωB97M-V is the main method, and each molecule has the spin that is lowest in it. Open shells are unrestricted, and so is a singlet saddle, pair's complex or molecule with a partly filled d shell, where ωB97X-D3(BJ) finds that lower. Those states were tested for stability only in that functional, from which the others start. The d⁰ molecules of Cr, Ru and Os were tested too, unless a doubt says otherwise, but are taken as open shells only where all four functionals prefer that by 8 kJ/mol or more, since exact exchange favours it. Other singlet molecules are restricted and untested. r²SCAN has no exact exchange, and usually puts barriers too low. Spin–orbit coupling is left out, but for the levels of free O, OH and halogen atoms, which are from separate first-order PBE0 runs in our DFT code.", "CCSD(T)": "On restricted Hartree–Fock orbitals with a frozen core, in def2-TZVPP, plus MP2's change on going to def2-QZVPP. It isn't extrapolated to a complete basis. Transition metals' outer s and p shells, and the d shells of Ga to Br and In to I, are correlated in these valence bases with no counterpoise correction, which overbinds their saddles and complexes (by up to 26 kJ/mol, or 39%, in a few tests in MP2).", "thermal_terms": "Ideal gases at 1 bar, of rigid rotors with unscaled harmonic vibrations, each in one conformer. The entropy of modes under about 100 cm⁻¹ is damped by Grimme's formula. All the methods share these terms.", "rates": "Transition-state theory from the free reactants over each saddle, with Eckart's tunnelling. That is in series with their meeting, as hard spheres 5 Å across, and with the products' parting, by detailed balance with such a meeting (or for a single product, with its falling apart at kT/h). They're forward rates, in the limit of high pressure, with any complex in a steady state. An error of 10 kJ/mol changes one eightfold at 300 °C. The shared entropies' error can be tenfold too, and isn't in the spread."}, "known_errors": ["Against measurements on small molecules, ωB97M-V missed three of our five marks. Its reaction enthalpies are off by 7 kJ/mol on average (8%) in 27 cases with no transition metal, which passed, and by 20 (24%) in 14 with one, which missed. Its 16 rates of abstraction are off threefold on average, which passed. Its 12 other rates are off twentyfold, and their changes between like cases by 106%, which missed. The worst are its only two of transition metals: Ti(NMe2)4 with NH3 is ten million times too slow, for no known reason, and Fe(CO)4 with H2, which changes spin, 20,000 times too fast. Its 20 activation energies are off by 7 kJ/mol (42%), which missed. In that order CCSD(T), which lacks that Ti case, is off by 6%, 16%, elevenfold, eightfold and 21%. Four more cases have no calculated rate. Nearly all the rates are of silanes and germanes, and none is of Mo, W, Ru, Rh or Ir, nor of an exchange between centres, a silylation, an addition to an oxo or a transfer of O.", "In 47 random cases with a rate, most of them small, a separate search from other random starts gave one over ten times higher in 1 (2%), by 300,000 times, and over ten times lower in 2.", "DFT refines only the potential's lowest saddle for a stage, unless that fails. ", "No site's model was checked against a measurement on a surface. So a small difference between two sites may be chance."], "molecules": {"MoO2Br2": {"spin": "singlet", "reacting_bonds": ["Mo–Br 2.38 Å, order 1.03"], "charges_e": ["Mo +0.83"], "dipole_D": 1.25, "symmetry_number": 2}, "SiH(OSiH3)3": {"spin": "singlet", "reacting_bonds": ["Si–H 1.47 Å, order 0.97"], "charges_e": ["Si +0.56"], "dipole_D": 0.9, "symmetry_number": 3}, "MoH(O)2Br": {"spin": "singlet", "reacting_bonds": ["Mo–H 1.70 Å, order 0.93"], "charges_e": ["Mo +0.83"], "dipole_D": 1.61, "symmetry_number": 1}, "SiBr(OSiH3)3": {"spin": "singlet", "reacting_bonds": ["Si–Br 2.22 Å, order 1.08"], "charges_e": ["Si +0.55"], "dipole_D": 0.09, "symmetry_number": 3}}, "reaction_enthalpy_at_298_K_kJ_mol": {"ωB97M-V": 27.0, "PW6B95-D3(BJ)": 41.6, "PBE0-D3(BJ)": 38.2, "r²SCAN-D4": 44.3, "CCSD(T)": 38.4, "range": "17.3 kJ/mol, 46% of their mean size", "signs": "agree"}, "of_which_zero_point_kJ_mol": -4.4, "reaction_entropy_at_298_K_J_mol_K": 15.6, "ωB97M-V_reaction_free_energy_at_1_bar_kJ_mol": {"100 °C": 21.4, "200 °C": 20.2, "300 °C": 19.0, "400 °C": 17.8}, "paths": [{"whole_spin": "singlet", "tries": 200, "path": "The lowest found. A lower one may exist.", "stages": [{"saddle_between": "the reactants' complex and the products' complex, by descents on the potential, whose saddle is like this one", "imaginary_mode_cm-1": "135i", "enthalpy_over_the_free_reactants_at_298_K_kJ_mol": {"ωB97M-V": 97.6, "PW6B95-D3(BJ)": 88.8, "PBE0-D3(BJ)": 87.1, "r²SCAN-D4": 95.3, "range": "10.5 kJ/mol, 11% of their mean size", "signs": "agree"}, "of_which_zero_point_kJ_mol": 2.5, "entropy_at_298_K_J_mol_K": -197.0, "parting": ["Mo–Br 2.58 Å, order 0.70", "Si–H 1.68 Å, order 0.36"], "forming": ["Mo–H 1.78 Å, order 0.48", "Si–Br 2.63 Å, order 0.46"], "other_bonds_between_the_two": ["Mo–Si 3.21 Å, order 0.15"], "charge_on_the_first_reactants_atoms_e": -0.03, "structure_Å": "Mo 0.00 0.00 0.00; Br -1.67 1.52 -1.23; Br 0.21 1.85 1.56; O -0.41 -1.31 0.94; O 1.51 -0.23 -0.65; Si -3.26 -2.16 -1.32; H -2.38 -3.31 -1.04; H -4.62 -2.61 -1.70; H -3.32 -1.26 -0.14; O -2.65 -1.31 -2.61; Si -1.30 -0.48 -2.90; H -0.72 -0.86 -1.37; O -1.55 0.59 -4.08; Si -2.65 1.75 -4.49; H -3.92 1.52 -3.77; H -2.10 3.08 -4.14; H -2.86 1.66 -5.95; O -0.02 -1.30 -3.45; Si 1.01 -2.51 -3.01; H 0.70 -2.96 -1.63; H 0.80 -3.63 -3.96; H 2.40 -2.01 -3.10"}], "lowest_complexes_found": [{"what": "the reactants' complex", "enthalpy_over_the_free_reactants_at_298_K_kJ_mol": {"ωB97M-V": -30.2, "PW6B95-D3(BJ)": -33.8, "PBE0-D3(BJ)": -26.6, "r²SCAN-D4": -19.5, "range": "14.3 kJ/mol, 52% of their mean size", "signs": "agree"}, "entropy_at_298_K_J_mol_K": -200.5, "parting": ["Mo–Br 2.43 Å, order 0.98", "Si–H 1.46 Å, order 0.98"], "forming": ["Mo–H 3.38 Å, order 0.00", "Si–Br 3.54 Å, order 0.00"], "other_bonds_between_the_two": ["Mo–O 2.43 Å, order 0.17"], "charge_on_the_first_reactants_atoms_e": 0.04}]}], "rates": {"°C": [100, 200, 300, 400], "log10_rate_constant_cm3_per_molecule_and_s": {"ωB97M-V": [-30.4, -27.4, -25.4, -24.0], "PW6B95-D3(BJ)": [-29.2, -26.4, -24.6, -23.3], "PBE0-D3(BJ)": [-29.0, -26.2, -24.4, -23.2], "r²SCAN-D4": [-30.1, -27.1, -25.2, -23.8], "range": [1.4, 1.2, 1.0, 0.8]}, "ωB97M-V_log10_chance_per_collision": [-20.7, -17.8, -15.8, -14.4], "ωB97M-V_limited_at_300_°C_by": "a saddle", "ωB97M-V_tunnelling_factor_at_the_highest_saddle": [1.0, 1.0, 1.0, 1.0]}, "run_times": ["search over shapes, conformers and spins, with the learned potential OrbMol-v2, 4 runs (5 to 17 atoms): 15 to 73 s each on 4 vCPUs (AMD EPYC, Intel Xeon).", "ωB97X-D3(BJ) relaxations and vibrations, and single points in four functionals, in PySCF, 3 runs (5 to 17 atoms): 125 to 1,118 s each on 8 vCPUs (AMD EPYC).", "ωB97X-D3(BJ) relaxations and vibrations, and single points in four functionals, in PySCF (17 atoms): 1,427 s on 16 vCPUs (AMD EPYC).", "search for a reaction's path, with the learned potential OrbMol-v2, 2 runs (22 atoms): 749 to 955 s each on 16 vCPUs (AMD EPYC).", "ωB97X-D3(BJ) saddle search and vibrations, and single points in four functionals, in PySCF (22 atoms): 3,452 s on 32 vCPUs (AMD EPYC).", "ωB97X-D3(BJ) relaxation of a complex, its vibrations, and single points in four functionals, in PySCF (22 atoms): 4,207 s on 32 vCPUs (AMD EPYC).", "CCSD(T) in a triple-zeta basis, and MP2 in that and a quadruple-zeta one, in PySCF, 2 runs (5 atoms): 313 to 796 s each on 8 vCPUs (AMD EPYC).", "CCSD(T) in a triple-zeta basis, and MP2 in that and a quadruple-zeta one, in PySCF (17 atoms): 1,438 s on 16 vCPUs (AMD EPYC).", "CCSD(T) in a triple-zeta basis, and MP2 in that and a quadruple-zeta one, in PySCF (17 atoms): 5,037 s on 32 vCPUs (AMD EPYC)."]}